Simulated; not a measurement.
{"material": "P3₁21 Se(10-10) on Pmn2₁ Ag₃AsS₄(110)", "family": "junctions of semiconductors and insulators", "design": {"substrate": "Ag3AsS4", "film": "Se", "fit": 1}, "method": "One abrupt interface between two stoichiometric slabs in vacuum, at 0 K, with the film strained to the substrate. Indices are on the axes of each space group's standard setting. Each crystal was relaxed beforehand in r²SCAN+rVV10 in VASP. The learned potential PET-MAD ranked its faces and endings, and with D3 chose the arrangement, and but for magnetic metals and some other magnets set the film's thinning and inner displacements and each slab's far face, which DFT holds as they are. r²SCAN+rVV10 in our DFT code (PAW, 480 eV, dipole correction) relaxed up to 6 Å on each side of the interface, and the same atoms of each slab alone, for up to three pairs of endings. The values are those of the pair with the highest work of separation less the cost of its two cuts, which is the potential's less what the bare slabs gain in DFT. Band edges are those of the unstrained bulk crystals in HSE06, plus any spin–orbit shift from r²SCAN in VASP, lined up by the atoms' potentials in each slab's middle, and followed to the interface along any field there.", "check_against_measurements": {"summary": "The valence offsets were compared with published measurements on 103 pairs, whatever face was measured, and the conduction offsets on 40, many of them derived from measured gaps. They were 0.91 and 0.93 eV off (root mean square). Half of the valence offsets were within 0.38 eV, but 19 missed by over 1 eV, and the worst by 3.9 eV. Sorted afterwards, those with a face that is said to be made neutral by a partly filled plane, or with a warning of a field, did no better than predicting no change, and those with a gap of over 6 eV were about 1.2 eV off. The work and the dipole are unchecked. About a fifth of the library was added after this comparison: most of its magnets, ordered alloys and semimetals, every crystal of over 24 atoms, and those with Pr, Nd or a noble gas.", "properties": {"valence offset": {"bar": "missed, with a mean error in a change of 0.92 eV, against a bar of 0.35 and 1.76 for predicting no change", "least_change_taken_as_resolved": "0.95 eV"}, "conduction offset": {"bar": "missed, with a mean error in a change of 0.70 eV, against a bar of 0.35 and 1.42 for predicting no change", "least_change_taken_as_resolved": "0.95 eV"}}}, "warnings": ["Nothing tests how far the two crystals would react in time, or whether this interface could be grown. Other faces, endings or oxygen contents can give very different values."], "substrate": {"formula": "Ag3AsS4", "space_group": "Pmn2_1", "lattice_lengths_A": [7.725, 6.966, 6.558], "face": "(110)", "cells_in_the_ending": 1, "outer_planes_before_relaxing": "AgS, AgS at 0.4 Å, Ag at 0.9 Å, S at 1.4 Å", "on_the_relaxed_bare_face": "each element's outermost atom lies at a depth of 0.0 Å for S, 0.7 Å for Ag and 1.6 Å for As", "hse06_gap_eV": 1.59, "r2scan_rvv10_gap_without_spin_orbit_coupling_eV": 0.87, "spin_orbit_coupling_included": true, "bare_ionisation_energy_eV": 6.12, "bare_electron_affinity_eV": 4.53}, "film": {"formula": "Se", "space_group": "P3_121", "lattice_lengths_A": [4.312, 4.312, 5.031], "face": "(10-10)", "cells_in_the_ending": 1, "outer_planes_before_relaxing": "Se, Se at 0.9 Å, Se at 1.7 Å", "note": "The lattice lengths are the unstrained crystal's, and the bare levels the strained film's.", "hse06_gap_eV": 1.57, "r2scan_rvv10_gap_without_spin_orbit_coupling_eV": 1.09, "spin_orbit_coupling_included": true, "bare_ionisation_energy_eV": 5.46, "bare_electron_affinity_eV": 3.89}, "fit": "6 cells of Se(10-10) on 2 of Ag₃AsS₄(110), with [0001] along [1-10], in 136.4 Å² and 268 atoms; the film is strained by +3.4% and +1.4% in the plane and −2.2% along its normal", "values": {"valence_offset_eV": 0.18, "conduction_offset_eV": 0.16, "work_of_separation_J_per_m2": 0.24, "shortest_distance_across_A": 2.76, "interface_dipole_eV": -0.48, "alignment": "staggered (type II), with the lower conduction edge in Ag₃AsS₄ and the higher valence edge in Se"}, "standard_errors": {}, "definitions": {"valence_offset_eV": "The film's valence edge less the substrate's.", "conduction_offset_eV": "The film's conduction edge less the substrate's.", "work_of_separation_J_per_m2": "The energy to part the interface into two relaxed slabs, with the film still strained.", "shortest_distance_across_A": "The shortest distance between an atom of the substrate and one of the film.", "interface_dipole_eV": "How far joining raises the film's levels against the substrate's, from where a common vacuum level puts them."}, "search": ["the learned potential PET-MAD, with D3's dispersion, relaxed 32 placings, and has a work of separation of 0.24 J/m² for this one", "Ag₃AsS₄ ends, before relaxing and in one cell of its face, in AgS, AgS at 0.4 Å, Ag at 0.9 Å, S at 1.4 Å", "Se ends, before relaxing and in one cell of its face, in Se, Se at 0.9 Å, Se at 1.7 Å", "Se is chiral, and the search may have laid it in either hand"], "other_endings": [], "bonding": "shortest distance across 2.76 Å (Se–Ag, the film's atom first); contacts within 1.17 times their covalent radii and 0.7 Å of both atoms' shortest: Se–Ag 1.5 per nm² at 2.76–2.90 Å", "structure": {"cell_A": [[0.0, 10.402, 0.0], [-13.116, 0.0, 0.0], [0.0, 0.0, 60.48]], "symbols": "Ag S S Ag Ag S S As As S S Ag Ag S S Ag Ag S S Ag Ag S S As As S S Ag Ag S S Ag Ag S S Ag Ag S S As As S S Ag Ag S S Ag Ag S S Ag Ag S S As As S S Ag Ag S S Ag Ag S S Ag Ag S S As As S S Ag Ag S S Ag Ag S S Ag Ag S S As As S S Ag Ag S S Ag Ag S S Ag Ag S S As As S S Ag Ag S S Ag Ag S S Ag Ag S S As As S S Ag Ag S S Ag Ag S S Ag Ag S S As As S S Ag Ag S S Ag Ag S S Ag Ag S S As As S S Ag Ag S S Ag Se Se Se Se Se Se Se Se Se Se Se Se Se Se Se Se Se Se Se Se Se Se Se Se Se Se Se Se Se Se Se Se Se Se Se Se Se Se Se Se Se Se Se Se Se Se Se Se Se Se Se Se Se Se Se Se Se Se Se Se Se Se Se Se Se Se Se Se Se Se Se Se Se Se Se Se Se Se Se Se Se Se Se Se Se Se Se Se Se Se Se Se Se Se Se Se Se Se Se Se Se Se Se Se Se Se Se Se", "substrate_atoms": 160, "positions_from_the_learned_potential_A": [[-12.62, 3.38, 7.38], [-3.76, 2.77, 6.72], [-0.64, 5.58, 7.26], [-2.97, 4.85, 7.8], [-5.98, 9.77, 8.82], [-3.76, 9.89, 7.8], [-0.84, 1.35, 8.12], [-3.04, 1.47, 8.31], [-6.51, 6.08, 9.26], [-4.33, 6.23, 9.32], [-0.85, 8.03, 9.76], [-3.36, 8.55, 9.83], [-6.23, 2.28, 10.2], [-3.72, 2.08, 10.34], [-0.67, 4.58, 10.71], [-3.23, 4.55, 10.9], [-0.02, 8.97, 11.94], [-4.0, 8.71, 12.22], [-0.49, 1.02, 12.32], [-2.94, 0.57, 12.32], [-6.22, 5.27, 12.87], [-3.77, 5.32, 13.33], [-0.91, 7.38, 13.7], [-3.09, 7.38, 13.7], [-6.37, 1.61, 14.33], [-4.19, 1.61, 14.33], [-0.49, 3.67, 14.7], [-2.94, 3.71, 15.16], [-6.22, 8.42, 15.71], [-3.77, 7.96, 15.71], [-0.73, 0.27, 15.81], [-3.3, 0.02, 16.09], [-0.02, 4.3, 17.11], [-4.0, 4.05, 17.39], [-0.49, 6.76, 17.49], [-2.94, 6.31, 17.5], [-6.22, 0.61, 18.05], [-3.77, 0.65, 18.5], [-0.91, 2.72, 18.87], [-3.09, 2.71, 18.87], [-6.37, 7.34, 19.5], [-4.19, 7.34, 19.51], [-0.49, 9.41, 19.88], [-2.94, 9.45, 20.33], [-6.22, 3.75, 20.88], [-3.77, 3.3, 20.89], [-0.73, 6.01, 20.98], [-3.3, 5.76, 21.27], [-0.02, 10.04, 22.28], [-4.0, 9.78, 22.57], [-0.49, 2.1, 22.67], [-2.94, 1.64, 22.67], [-6.22, 6.34, 23.22], [-3.77, 6.39, 23.67], [-0.91, 8.45, 24.04], [-3.09, 8.45, 24.05], [-6.37, 2.68, 24.68], [-4.19, 2.68, 24.68], [-0.49, 4.74, 25.05], [-2.94, 4.78, 25.5], [-6.22, 9.49, 26.06], [-3.77, 9.03, 26.06], [-0.73, 1.35, 26.16], [-3.24, 1.04, 26.34], [-0.02, 5.42, 27.52], [-3.93, 5.35, 27.72], [-0.56, 7.9, 27.89], [-3.07, 7.72, 28.28], [-6.52, 1.59, 28.51], [-4.0, 1.89, 28.59], [-0.98, 3.75, 29.19], [-3.17, 3.84, 29.13], [-6.51, 8.54, 30.03], [-4.29, 8.49, 30.39], [-0.54, 0.24, 30.27], [-2.95, 0.06, 29.86], [-6.12, 5.2, 30.88], [-3.87, 4.24, 31.16], [-0.55, 7.37, 31.48], [-2.87, 6.53, 31.18], [-6.06, 3.38, 7.38], [-10.32, 2.77, 6.72], [-7.19, 5.58, 7.26], [-9.52, 4.85, 7.8], [-12.54, 9.77, 8.82], [-10.32, 9.89, 7.8], [-7.4, 1.35, 8.12], [-9.6, 1.47, 8.31], [-13.07, 6.08, 9.26], [-10.88, 6.23, 9.32], [-7.4, 8.03, 9.76], [-9.92, 8.55, 9.83], [-12.79, 2.28, 10.2], [-10.28, 2.08, 10.34], [-7.22, 4.58, 10.71], [-9.79, 4.55, 10.9], [-6.58, 8.97, 11.94], [-10.56, 8.71, 12.22], [-7.05, 1.02, 12.32], [-9.5, 0.57, 12.32], [-12.78, 5.27, 12.87], [-10.33, 5.32, 13.33], [-7.47, 7.38, 13.7], [-9.65, 7.38, 13.7], [-12.93, 1.61, 14.33], [-10.74, 1.61, 14.33], [-7.05, 3.67, 14.7], [-9.5, 3.71, 15.16], [-12.78, 8.42, 15.71], [-10.33, 7.96, 15.71], [-7.28, 0.27, 15.81], [-9.86, 0.02, 16.09], [-6.58, 4.3, 17.11], [-10.56, 4.05, 17.39], [-7.05, 6.76, 17.49], [-9.5, 6.31, 17.5], [-12.78, 0.61, 18.05], [-10.33, 0.65, 18.5], [-7.47, 2.72, 18.87], [-9.65, 2.71, 18.87], [-12.93, 7.34, 19.5], [-10.74, 7.34, 19.51], [-7.05, 9.41, 19.88], [-9.5, 9.45, 20.33], [-12.78, 3.75, 20.88], [-10.33, 3.3, 20.89], [-7.28, 6.01, 20.98], [-9.86, 5.76, 21.27], [-6.58, 10.04, 22.28], [-10.56, 9.78, 22.57], [-7.05, 2.1, 22.67], [-9.5, 1.64, 22.67], [-12.78, 6.34, 23.22], [-10.33, 6.39, 23.67], [-7.47, 8.45, 24.04], [-9.65, 8.45, 24.05], [-12.93, 2.68, 24.68], [-10.74, 2.68, 24.68], [-7.05, 4.74, 25.05], [-9.5, 4.78, 25.5], [-12.78, 9.49, 26.06], [-10.33, 9.03, 26.06], [-7.28, 1.35, 26.16], [-9.83, 1.05, 26.33], [-6.52, 5.45, 27.5], [-10.56, 5.24, 27.7], [-7.0, 7.93, 27.95], [-9.47, 7.49, 27.99], [-12.77, 1.66, 28.36], [-10.32, 1.74, 28.71], [-7.52, 3.85, 29.2], [-9.7, 3.81, 29.14], [-12.97, 8.64, 29.85], [-10.76, 8.69, 29.91], [-7.09, 0.18, 30.46], [-9.61, 0.38, 30.76], [-12.69, 5.25, 30.69], [-10.5, 4.16, 31.13], [-7.44, 7.2, 31.44], [-9.96, 6.64, 31.04], [-2.92, 7.52, 53.76], [-4.3, 9.27, 53.01], [-2.88, 0.58, 52.11], [-5.09, 7.53, 50.03], [-2.14, 9.26, 49.21], [-5.1, 0.6, 48.38], [-2.92, 7.53, 46.4], [-4.32, 9.26, 45.56], [-2.91, 0.6, 44.72], [-5.1, 7.53, 42.75], [-2.14, 9.26, 41.91], [-5.1, 0.6, 41.07], [-2.92, 7.53, 39.1], [-4.38, 9.26, 38.3], [-2.95, 0.58, 37.46], [-5.08, 7.59, 35.5], [-2.24, 9.2, 34.53], [-5.06, 0.62, 33.71], [-2.92, 2.32, 53.76], [-4.3, 4.07, 53.01], [-2.88, 5.79, 52.11], [-5.09, 2.33, 50.03], [-2.14, 4.06, 49.21], [-5.1, 5.8, 48.38], [-2.92, 2.32, 46.4], [-4.32, 4.06, 45.56], [-2.91, 5.8, 44.72], [-5.1, 2.32, 42.75], [-2.14, 4.06, 41.91], [-5.1, 5.8, 41.07], [-2.92, 2.32, 39.1], [-4.38, 4.05, 38.28], [-2.94, 5.78, 37.46], [-5.12, 2.31, 35.4], [-2.26, 3.92, 34.71], [-4.94, 5.83, 33.89], [-11.66, 7.52, 53.76], [-13.05, 9.27, 53.01], [-11.62, 0.58, 52.11], [-0.71, 7.53, 50.03], [-10.88, 9.26, 49.21], [-0.72, 0.6, 48.38], [-11.66, 7.53, 46.4], [-13.07, 9.26, 45.56], [-11.65, 0.6, 44.72], [-0.73, 7.53, 42.75], [-10.88, 9.26, 41.91], [-0.72, 0.6, 41.07], [-11.66, 7.53, 39.1], [-13.08, 9.26, 38.25], [-11.64, 0.59, 37.46], [-0.77, 7.52, 35.44], [-11.02, 9.24, 34.34], [-0.89, 0.55, 33.7], [-11.66, 2.32, 53.76], [-13.05, 4.07, 53.01], [-11.62, 5.79, 52.11], [-0.71, 2.33, 50.03], [-10.88, 4.06, 49.21], [-0.72, 5.8, 48.38], [-11.66, 2.32, 46.4], [-13.07, 4.06, 45.56], [-11.65, 5.8, 44.72], [-0.73, 2.32, 42.75], [-10.88, 4.06, 41.91], [-0.72, 5.8, 41.07], [-11.66, 2.32, 39.1], [-13.1, 4.04, 38.24], [-11.68, 5.79, 37.45], [-0.73, 2.22, 35.4], [-10.98, 4.06, 34.51], [-0.89, 5.69, 33.9], [-7.29, 7.52, 53.76], [-8.67, 9.27, 53.01], [-7.25, 0.58, 52.11], [-9.46, 7.53, 50.03], [-6.51, 9.26, 49.21], [-9.47, 0.6, 48.38], [-7.29, 7.53, 46.4], [-8.69, 9.26, 45.56], [-7.28, 0.6, 44.72], [-9.47, 7.53, 42.75], [-6.51, 9.26, 41.91], [-9.47, 0.6, 41.07], [-7.29, 7.53, 39.1], [-8.73, 9.26, 38.27], [-7.31, 0.59, 37.45], [-9.58, 7.62, 35.34], [-6.44, 9.28, 34.48], [-9.58, 0.53, 33.48], [-7.29, 2.32, 53.76], [-8.67, 4.07, 53.01], [-7.25, 5.79, 52.11], [-9.46, 2.33, 50.03], [-6.51, 4.06, 49.21], [-9.47, 5.8, 48.38], [-7.29, 2.32, 46.4], [-8.69, 4.06, 45.56], [-7.28, 5.8, 44.72], [-9.47, 2.32, 42.75], [-6.51, 4.06, 41.91], [-9.47, 5.8, 41.07], [-7.29, 2.32, 39.1], [-8.73, 4.04, 38.21], [-7.33, 5.8, 37.43], [-9.52, 2.32, 35.13], [-6.43, 4.06, 34.45], [-9.54, 5.85, 33.77]], "relaxed_positions_A": [[-12.62, 3.38, 7.38], [-3.76, 2.77, 6.72], [-0.64, 5.58, 7.26], [-2.97, 4.85, 7.8], [-5.98, 9.77, 8.82], [-3.76, 9.89, 7.8], [-0.84, 1.35, 8.12], [-3.04, 1.47, 8.31], [-6.51, 6.08, 9.26], [-4.33, 6.23, 9.32], [-0.85, 8.03, 9.76], [-3.36, 8.55, 9.83], [-6.23, 2.28, 10.2], [-3.72, 2.08, 10.34], [-0.67, 4.58, 10.71], [-3.23, 4.55, 10.9], [-0.02, 8.97, 11.94], [-4.0, 8.71, 12.22], [-0.49, 1.02, 12.32], [-2.94, 0.57, 12.32], [-6.22, 5.27, 12.87], [-3.77, 5.32, 13.33], [-0.91, 7.38, 13.7], [-3.09, 7.38, 13.7], [-6.37, 1.61, 14.33], [-4.19, 1.61, 14.33], [-0.49, 3.67, 14.7], [-2.94, 3.71, 15.16], [-6.22, 8.42, 15.71], [-3.77, 7.96, 15.71], [-0.73, 0.27, 15.81], [-3.3, 0.02, 16.09], [-0.02, 4.3, 17.11], [-4.0, 4.05, 17.39], [-0.49, 6.76, 17.49], [-2.94, 6.31, 17.5], [-6.22, 0.61, 18.05], [-3.77, 0.65, 18.5], [-0.91, 2.72, 18.87], [-3.09, 2.71, 18.87], [-6.37, 7.34, 19.5], [-4.19, 7.34, 19.51], [-0.49, 9.41, 19.88], [-2.94, 9.45, 20.33], [-6.22, 3.75, 20.88], [-3.77, 3.3, 20.89], [-0.73, 6.01, 20.98], [-3.3, 5.76, 21.27], [-0.02, 10.04, 22.28], [-4.0, 9.78, 22.57], [-0.49, 2.1, 22.67], [-2.94, 1.64, 22.67], [-6.22, 6.34, 23.22], [-3.77, 6.39, 23.67], [-0.91, 8.45, 24.04], [-3.09, 8.45, 24.05], [-6.37, 2.68, 24.68], [-4.19, 2.68, 24.68], [-0.49, 4.74, 25.05], [-2.94, 4.78, 25.5], [-6.22, 9.49, 26.06], [-3.77, 9.03, 26.06], [-0.73, 1.35, 26.16], [-3.24, 1.05, 26.34], [-0.02, 5.38, 27.52], [-3.92, 5.36, 27.74], [-0.56, 7.89, 27.89], [-3.07, 7.76, 28.28], [-6.56, 1.61, 28.53], [-4.02, 1.89, 28.58], [-0.98, 3.77, 29.24], [-3.17, 3.84, 29.14], [-6.51, 8.55, 30.04], [-4.3, 8.51, 30.4], [-0.54, 0.27, 30.24], [-2.93, 0.04, 29.79], [-6.08, 5.2, 30.88], [-3.85, 4.23, 31.18], [-0.58, 7.4, 31.49], [-2.88, 6.52, 31.12], [-6.06, 3.38, 7.38], [-10.32, 2.77, 6.72], [-7.19, 5.58, 7.26], [-9.52, 4.85, 7.8], [-12.54, 9.77, 8.82], [-10.32, 9.89, 7.8], [-7.4, 1.35, 8.12], [-9.6, 1.47, 8.31], [-13.07, 6.08, 9.26], [-10.88, 6.23, 9.32], [-7.4, 8.03, 9.76], [-9.92, 8.55, 9.83], [-12.79, 2.28, 10.2], [-10.28, 2.08, 10.34], [-7.22, 4.58, 10.71], [-9.79, 4.55, 10.9], [-6.58, 8.97, 11.94], [-10.56, 8.71, 12.22], [-7.05, 1.02, 12.32], [-9.5, 0.57, 12.32], [-12.78, 5.27, 12.87], [-10.33, 5.32, 13.33], [-7.47, 7.38, 13.7], [-9.65, 7.38, 13.7], [-12.93, 1.61, 14.33], [-10.74, 1.61, 14.33], [-7.05, 3.67, 14.7], [-9.5, 3.71, 15.16], [-12.78, 8.42, 15.71], [-10.33, 7.96, 15.71], [-7.28, 0.27, 15.81], [-9.86, 0.02, 16.09], [-6.58, 4.3, 17.11], [-10.56, 4.05, 17.39], [-7.05, 6.76, 17.49], [-9.5, 6.31, 17.5], [-12.78, 0.61, 18.05], [-10.33, 0.65, 18.5], [-7.47, 2.72, 18.87], [-9.65, 2.71, 18.87], [-12.93, 7.34, 19.5], [-10.74, 7.34, 19.51], [-7.05, 9.41, 19.88], [-9.5, 9.45, 20.33], [-12.78, 3.75, 20.88], [-10.33, 3.3, 20.89], [-7.28, 6.01, 20.98], [-9.86, 5.76, 21.27], [-6.58, 10.04, 22.28], [-10.56, 9.78, 22.57], [-7.05, 2.1, 22.67], [-9.5, 1.64, 22.67], [-12.78, 6.34, 23.22], [-10.33, 6.39, 23.67], [-7.47, 8.45, 24.04], [-9.65, 8.45, 24.05], [-12.93, 2.68, 24.68], [-10.74, 2.68, 24.68], [-7.05, 4.74, 25.05], [-9.5, 4.78, 25.5], [-12.78, 9.49, 26.06], [-10.33, 9.03, 26.06], [-7.28, 1.35, 26.16], [-9.82, 1.05, 26.32], [-6.49, 5.42, 27.48], [-10.56, 5.25, 27.71], [-6.97, 7.93, 27.96], [-9.44, 7.51, 27.97], [-12.76, 1.72, 28.36], [-10.3, 1.74, 28.69], [-7.53, 3.89, 29.22], [-9.71, 3.81, 29.13], [-12.98, 8.65, 29.85], [-10.77, 8.67, 29.91], [-7.09, 0.19, 30.5], [-9.59, 0.34, 30.74], [-12.66, 5.3, 30.71], [-10.5, 4.15, 31.13], [-7.42, 7.2, 31.47], [-9.9, 6.64, 31.03], [-2.92, 7.55, 53.65], [-4.31, 9.3, 52.9], [-2.88, 0.61, 52.0], [-5.09, 7.56, 49.92], [-2.14, 9.29, 49.1], [-5.1, 0.63, 48.27], [-2.92, 7.55, 46.29], [-4.32, 9.29, 45.45], [-2.91, 0.63, 44.61], [-5.1, 7.55, 42.64], [-2.14, 9.29, 41.8], [-5.1, 0.63, 40.96], [-2.92, 7.55, 38.99], [-4.39, 9.28, 38.21], [-2.94, 0.59, 37.36], [-5.09, 7.59, 35.51], [-2.23, 9.19, 34.57], [-5.07, 0.61, 33.73], [-2.92, 2.35, 53.65], [-4.31, 4.1, 52.9], [-2.88, 5.81, 52.0], [-5.09, 2.36, 49.92], [-2.14, 4.09, 49.1], [-5.1, 5.83, 48.27], [-2.92, 2.35, 46.29], [-4.32, 4.09, 45.45], [-2.91, 5.83, 44.61], [-5.1, 2.35, 42.64], [-2.14, 4.09, 41.8], [-5.1, 5.83, 40.96], [-2.92, 2.35, 38.99], [-4.39, 4.07, 38.19], [-2.93, 5.8, 37.35], [-5.09, 2.31, 35.41], [-2.24, 3.92, 34.73], [-4.95, 5.83, 33.89], [-11.67, 7.55, 53.65], [-13.05, 9.3, 52.9], [-11.62, 0.61, 52.0], [-0.72, 7.56, 49.92], [-10.88, 9.29, 49.1], [-0.73, 0.63, 48.27], [-11.66, 7.55, 46.29], [-13.07, 9.29, 45.45], [-11.66, 0.63, 44.61], [-0.73, 7.55, 42.64], [-10.88, 9.29, 41.8], [-0.73, 0.63, 40.96], [-11.66, 7.55, 38.99], [-13.1, 9.29, 38.16], [-11.62, 0.6, 37.35], [-0.76, 7.5, 35.46], [-10.98, 9.24, 34.39], [-0.87, 0.54, 33.71], [-11.67, 2.35, 53.65], [-13.05, 4.1, 52.9], [-11.62, 5.81, 52.0], [-0.72, 2.36, 49.92], [-10.88, 4.09, 49.1], [-0.73, 5.83, 48.27], [-11.66, 2.35, 46.29], [-13.07, 4.09, 45.45], [-11.66, 5.83, 44.61], [-0.73, 2.35, 42.64], [-10.88, 4.09, 41.8], [-0.73, 5.83, 40.96], [-11.66, 2.35, 38.99], [-13.11, 4.07, 38.15], [-11.66, 5.8, 37.34], [-0.72, 2.2, 35.43], [-10.96, 4.04, 34.56], [-0.84, 5.66, 33.91], [-7.3, 7.55, 53.65], [-8.68, 9.3, 52.9], [-7.25, 0.61, 52.0], [-9.46, 7.56, 49.92], [-6.51, 9.29, 49.1], [-9.47, 0.63, 48.27], [-7.29, 7.55, 46.29], [-8.7, 9.29, 45.45], [-7.28, 0.63, 44.61], [-9.48, 7.55, 42.64], [-6.51, 9.29, 41.8], [-9.47, 0.63, 40.96], [-7.29, 7.55, 38.99], [-8.73, 9.29, 38.18], [-7.28, 0.61, 37.34], [-9.54, 7.61, 35.4], [-6.48, 9.28, 34.5], [-9.54, 0.52, 33.5], [-7.3, 2.35, 53.65], [-8.68, 4.1, 52.9], [-7.25, 5.81, 52.0], [-9.46, 2.36, 49.92], [-6.51, 4.09, 49.1], [-9.47, 5.83, 48.27], [-7.29, 2.35, 46.29], [-8.7, 4.09, 45.45], [-7.28, 5.83, 44.61], [-9.48, 2.35, 42.64], [-6.51, 4.09, 41.8], [-9.47, 5.83, 40.96], [-7.29, 2.35, 38.99], [-8.74, 4.06, 38.12], [-7.31, 5.81, 37.32], [-9.48, 2.29, 35.17], [-6.45, 4.08, 34.49], [-9.54, 5.84, 33.8]], "largest_force_eV_per_A": 0.011}, "run_times": ["structure search with the learned potential PET-MAD and D3 (268 atoms): 554 s on 16 vCPUs (AMD EPYC).", "r²SCAN+rVV10 potentials and edges of a bulk crystal in our DFT code, 2 runs (3 to 16 atoms): 13 to 14 s each on 16 vCPUs (AMD EPYC, Intel Xeon).", "HSE06 band edges of a bulk crystal in our DFT code, 2 runs (3 to 16 atoms): 12 s each on 16 vCPUs (AMD EPYC, Intel Xeon).", "r²SCAN+rVV10 relaxation of a slab in our DFT code, 3 runs (108 to 268 atoms): 132 to 1,200 s each on 16 vCPUs (AMD EPYC).", "r²SCAN+rVV10 single point of a slab in our DFT code, 3 runs (108 to 268 atoms): 65 to 489 s each on 16 vCPUs (AMD EPYC, Intel Xeon)."]}